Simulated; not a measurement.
{"title": "Ordered monolayers of R–PO(OH)₂ (R = butyl) on bare Rh(111)", "method": "Plane-wave PAW DFT in VASP 6.6.1, at 0 K with no vibrations. rev-vdW-DF2 relaxed the structures, and r²SCAN+rVV10, optB88-vdW and BEEF-vdW are single points on those. The three vdW-DFs use VASP's recommended PAW datasets at 500 eV, and r²SCAN+rVV10 harder ones at 600 eV. The single points have real-space projectors, a dipole correction and on a metal a finer mesh of k-points than the relaxations. Smearing is Gaussian, of 0.15 eV on a metal and otherwise 0.03, and energies are extrapolated to none. At each density, rigid molecules with extended chains were packed from random starts, the learned potential PET-MAD-S with D3 relaxed and varied the best of those, and DFT relaxed the lowest few. The free molecule is the lowest of up to four conformers, with its chain extended.", "known_errors": "This kind of calculation missed our marks against measured monolayers, each of which was compared at its measured density, or else at the one with the lowest energy per molecule. For 33 layers the change of work function was off by 0.5 to 0.6 eV (69 to 87%, by the functional), mostly too negative, which is about as poor as guessing one value. Only 8 of those were measured from a clean face, and there rev-vdW-DF2 was off by 0.4 eV (56%). The tilts of 22 were off by 23° (109%), mostly too large. The thicknesses of 13 were off by 18%, and the densities of 18 by 19%, both mostly too small. The energies are unchecked. A second, harder search of 55 random layers found a packing over 0.1 eV lower for 3 of them, by up to 0.3 eV (16%). It moved their changes of work function, which depend strongly on the packing, by about 0.14 eV (12%) on average, and by up to 1.6 eV. Finer k-points moved 16 layers' energies by at most 0.02 eV (0.3% on average). The layer is a perfect crystal with at most three molecules in its cell, on a flat face. So small a cell can space the heads unevenly, which overstates a layer's crowding. A real layer has disordered chains, domains and pinholes, and may rebuild the face, as thiolates do on Cu, Ag and Au by binding adatoms. The search started from the stated form of the head, with acidic protons free to move, so another form may be lower. No barrier to forming the layer, or to its falling apart, was calculated. The energies leave out the entropy that a gas loses on binding, and any solvent, so they don't by themselves say which density forms. ", "face": {"name": "bare Rh(111)", "made": "The slab was cut from the bulk crystal, with 4 atomic layers. The lowest 2 are held at the bulk's places. It keeps the lattice constants of r²SCAN+rVV10, and was relaxed again in each layer's own cell.", "caveat": "In r²SCAN+rVV10 this slab is slightly lower with weak magnetic moments, which are probably an artefact of the functional."}, "molecule": {"formula": "C₄H₁₁O₃P", "smiles": "OP(=O)(O)CCCC", "R": "butyl"}, "equation": "R–PO(OH)₂ → RPO₃* + H₂", "notation": "* marks what is on the face, and a negative energy is downhill from the clean face and the gas. A tilt is from the face's normal, and the thickness runs from the clean face's highest atom to each molecule's highest, both other than H, and is averaged over the cell's molecules. The change of work function is that of the vacuum level over the face, against that under the slab.", "layers": [{"molecules_per_nm²": 4.6, "area_per_molecule_Å²": 21.7, "molecules_in_the_cell": 2, "k_points": "5×9", "energy_of_the_equation_per_molecule_eV": {"rev-vdW-DF2": -1.06, "r²SCAN+rVV10": -1.29, "optB88-vdW": -1.3, "BEEF-vdW": -0.41}, "energy_per_area_in_rev-vdW-DF2_eV_per_nm²": -4.9, "change_of_work_function_eV": {"rev-vdW-DF2": -1.18, "r²SCAN+rVV10": -0.95, "optB88-vdW": -1.11, "BEEF-vdW": -0.9}, "work_function_of_the_clean_slab_eV": {"rev-vdW-DF2": 5.46, "r²SCAN+rVV10": 5.25, "optB88-vdW": 5.46, "BEEF-vdW": 5.36}, "tilt_of_each_tail_degrees": [45, 38], "thickness_Å": 7.1, "gauche_bonds_within_the_cell's_tails": 0, "each_molecule's_bonds_to_the_face_Å": ["O–Rh 2.02, O–Rh 2.03, O–Rh 2.04", "O–Rh 2.03, O–Rh 2.03, O–Rh 2.04"], "packings_relaxed_with_the_potential": 80, "DFT's_other_packings_above_it_eV_per_molecule": [0.02]}, {"molecules_per_nm²": 4.02, "area_per_molecule_Å²": 24.9, "molecules_in_the_cell": 1, "k_points": "8×9", "energy_of_the_equation_per_molecule_eV": {"rev-vdW-DF2": -1.08, "r²SCAN+rVV10": -1.32, "optB88-vdW": -1.31, "BEEF-vdW": -0.55}, "energy_per_area_in_rev-vdW-DF2_eV_per_nm²": -4.4, "change_of_work_function_eV": {"rev-vdW-DF2": -1.06, "r²SCAN+rVV10": -0.86, "optB88-vdW": -0.98, "BEEF-vdW": -0.81}, "work_function_of_the_clean_slab_eV": {"rev-vdW-DF2": 5.46, "r²SCAN+rVV10": 5.25, "optB88-vdW": 5.46, "BEEF-vdW": 5.36}, "tilt_of_each_tail_degrees": [45], "thickness_Å": 6.9, "gauche_bonds_within_the_cell's_tails": 0, "each_molecule's_bonds_to_the_face_Å": ["O–Rh 2.03, O–Rh 2.03, O–Rh 2.04"], "packings_relaxed_with_the_potential": 74, "DFT's_other_packings_above_it_eV_per_molecule": [0.0, 0.02]}, {"molecules_per_nm²": 3.22, "area_per_molecule_Å²": 31.1, "molecules_in_the_cell": 1, "k_points": "6×9", "energy_of_the_equation_per_molecule_eV": {"rev-vdW-DF2": -1.13, "r²SCAN+rVV10": -1.37, "optB88-vdW": -1.37, "BEEF-vdW": -0.59}, "energy_per_area_in_rev-vdW-DF2_eV_per_nm²": -3.7, "change_of_work_function_eV": {"rev-vdW-DF2": -0.75, "r²SCAN+rVV10": -0.57, "optB88-vdW": -0.67, "BEEF-vdW": -0.51}, "work_function_of_the_clean_slab_eV": {"rev-vdW-DF2": 5.46, "r²SCAN+rVV10": 5.25, "optB88-vdW": 5.46, "BEEF-vdW": 5.37}, "tilt_of_each_tail_degrees": [76], "thickness_Å": 5.4, "gauche_bonds_within_the_cell's_tails": 0, "each_molecule's_bonds_to_the_face_Å": ["O–Rh 2.03, O–Rh 2.04, O–Rh 2.06"], "packings_relaxed_with_the_potential": 72, "DFT's_other_packings_above_it_eV_per_molecule": [0.03, 0.06]}], "between_the_densities": {"molecules_per_nm²_with_the_lowest_energy_per_molecule": {"rev-vdW-DF2": 3.22, "r²SCAN+rVV10": 3.22, "optB88-vdW": 3.22, "BEEF-vdW": 3.22}, "one_density_is_within_0.05_eV_of_the_lowest_in_every_method": true, "energy_of_each_added_molecule_eV": {"from 3.22 to 4.02 per nm²": {"rev-vdW-DF2": -0.9, "r²SCAN+rVV10": -1.1, "optB88-vdW": -1.1, "BEEF-vdW": -0.4}, "from 4.02 to 4.60 per nm²": {"rev-vdW-DF2": -0.9, "r²SCAN+rVV10": -1.1, "optB88-vdW": -1.2, "BEEF-vdW": 0.5}}, "note": "An added molecule's energy is a small difference between two layers, which magnifies their errors several times."}, "structure_of_one_layer": {"molecules_per_nm²": 4.6, "cell_Å": [[-6.696, -6.959, 0.0], [4.018, -2.32, 0.0], [0.0, 0.0, 36.0]], "atoms_Å": ["Rh 2.68 -3.09 1.00 held", "Rh 0.00 -1.55 3.19 held", "Rh 1.34 -2.33 5.40", "Rh 2.67 -3.10 7.57", "Rh 0.00 -3.09 1.00 held", "Rh 1.34 -3.87 3.19 held", "Rh -1.34 -2.32 5.41", "Rh 0.00 -3.08 7.57", "Rh -2.68 -7.73 1.00 held", "Rh -5.36 -6.19 3.19 held", "Rh -4.02 -6.97 5.37", "Rh -2.67 -7.70 7.55", "Rh 1.34 -0.77 1.00 held", "Rh 2.68 -1.55 3.19 held", "Rh 0.00 -0.01 5.37", "Rh 1.36 -0.77 7.53", "Rh -1.34 -5.41 1.00 held", "Rh 0.00 -6.19 3.19 held", "Rh -2.67 -4.63 5.37", "Rh -1.37 -5.43 7.54", "Rh -4.02 -5.41 1.00 held", "Rh -2.68 -6.19 3.19 held", "Rh -1.34 -6.96 5.37", "Rh -4.02 -5.41 7.50", "Rh -2.68 -3.09 1.00 held", "Rh -1.34 -3.87 3.19 held", "Rh 0.01 -4.64 5.37", "Rh -2.67 -3.11 7.55", "O 1.35 -0.65 9.55", "P 0.05 0.05 10.05", "O -1.22 -0.70 9.59", "O 0.05 1.54 9.58", "C 0.14 -0.00 11.84", "C 1.42 0.64 12.40", "C 1.66 0.26 13.86", "C 2.94 0.85 14.44", "H 0.11 -1.08 12.10", "H -0.77 0.46 12.26", "H 1.33 1.74 12.30", "H 2.29 0.34 11.78", "H 0.80 0.56 14.48", "H 1.70 -0.85 13.93", "H 3.81 0.61 13.80", "H 3.15 0.48 15.45", "H 2.87 1.95 14.50", "O -1.33 -5.43 9.57", "P -0.05 -4.69 10.06", "O -0.01 -3.21 9.60", "O 1.21 -5.47 9.58", "C -0.08 -4.75 11.86", "C 1.15 -4.12 12.53", "C 1.18 -4.43 14.03", "C 2.38 -3.82 14.76", "H -0.14 -5.83 12.11", "H -1.02 -4.29 12.19", "H 1.15 -3.03 12.35", "H 2.06 -4.51 12.04", "H 0.24 -4.09 14.50", "H 1.21 -5.53 14.16", "H 3.33 -4.17 14.32", "H 2.38 -4.09 15.82", "H 2.37 -2.72 14.70"]}, "run_times": ["rev-vdW-DF2 relaxation of a molecule in VASP, with the learned potential PET-MAD-S choosing the steps, 4 runs (19 atoms): 325 to 1,616 s each on 32 vCPUs (AMD EPYC).", "single points of a molecule in VASP, in rev-vdW-DF2, optB88-vdW, BEEF-vdW (19 atoms): 177 s on 32 vCPUs (Intel Xeon).", "single points of a molecule in VASP, in r²SCAN+rVV10 (19 atoms): 283 s on 32 vCPUs (AMD EPYC).", "rev-vdW-DF2 relaxation of a molecule in VASP, with the learned potential PET-MAD-S choosing the steps (2 atoms): 160 s on 8 vCPUs (AMD EPYC).", "single points of a molecule in VASP, in rev-vdW-DF2, optB88-vdW, BEEF-vdW (2 atoms): 206 s on 8 vCPUs (AMD EPYC).", "single points of a molecule in VASP, in r²SCAN+rVV10 (2 atoms): 183 s on 8 vCPUs (AMD EPYC).", "search over packings with the learned potential PET-MAD-S and D3 (62 atoms): 362 s on 32 vCPUs (AMD EPYC).", "rev-vdW-DF2 relaxation in VASP, with the learned potential PET-MAD-S choosing the steps, 3 runs (62 atoms): 1,842 to 2,462 s each on 32 vCPUs (AMD EPYC, Intel Xeon).", "rev-vdW-DF2 relaxation in VASP, with the learned potential PET-MAD-S choosing the steps, 14 runs (16 to 37 atoms): 576 to 2,600 s each on 16 vCPUs (AMD EPYC, Intel Xeon).", "single points in VASP, in rev-vdW-DF2, optB88-vdW, BEEF-vdW (62 atoms): 2,644 s on 32 vCPUs (AMD EPYC).", "single points in VASP, in r²SCAN+rVV10, 6 runs (16 to 62 atoms): 1,963 to 8,323 s each on 32 vCPUs (AMD EPYC).", "single points in VASP, in rev-vdW-DF2, with spin (62 atoms): 1,134 s on 32 vCPUs (Intel Xeon).", "single points in VASP, in rev-vdW-DF2, optB88-vdW, BEEF-vdW, 7 runs (16 to 37 atoms): 1,677 to 5,321 s each on 16 vCPUs (AMD EPYC, Intel Xeon).", "search over packings with the learned potential PET-MAD-S and D3, 2 runs (33 to 37 atoms): 157 to 181 s each on 16 vCPUs (AMD EPYC, Intel Xeon).", "single points in VASP, in rev-vdW-DF2, with spin, 2 runs (33 to 37 atoms): 749 to 1,632 s each on 16 vCPUs (Intel Xeon)."]}